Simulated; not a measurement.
{"formula": "Ni5AlSe8", "space_group": "F-43m", "property": "orbital make-up of the electronic states", "method": {"name": "r²SCAN, with Löwdin's projections of the states", "program": "our DFT code", "known_error": "In our tests on 61 crystals, our DFT code and VASP agreed within 0.05 eV on a centre and 1 point on a share nine times in ten, but another choice of orbitals often changes a share by 10 to 60% of itself, and typically moves a centre by 0.1 eV, or by 0.3 for an early metal's d and 0.7 for a metal's p."}, "notes": ["Our DFT code projects the states on free atoms' orbitals, made orthogonal by Löwdin's method, and our own script averages over energy, so counts and shares are approximate.", "A shell's centre is the mean energy of the middle 80% of its filled states, over all its element's atoms, and its marks are the means around their 10% and 90% points. Its count includes its share of the bonds, so a formally empty shell has one too.", "Energies are from the Fermi level, and states are counted down to −12 eV, or −17 for Al 3p and Se 4p. A shell may have gaps between its marks, so its centre is a mean and needn't be a level. Weight in a distant band can pull a mark far out, and the centre too.", "Densities of states are of both spins, and are converged to about 5%, except beside narrow peaks and in dips. Those at the Fermi level are averaged over about 0.1 eV, so beside a steep edge they take in its tail.", "The rest of the states lies in shells that aren't named, such as most elements' outer s, or in no orbital, as between the atoms. Most metals' empty p shells aren't projected on, so their neighbours' counts and shares take in part of that weight.", "These states are calculated without spin–orbit coupling, which would split Se 4p.", "The remaining notes are on the crystal's structure and ground state.", "Without a U, r²SCAN can turn an insulating sulfide or selenide with moments into a metal, as r²SCAN did GaV₄S₈ in our tests, though most such metals had no gap in HSE06 either.", "r²SCAN can give a metal moments that are too large, or that the real one lacks, and can choose the wrong order."], "values": {"filled_shells": {"Al 3p": {"electrons_per_atom": 1.7, "centre_eV": null, "lower_mark_eV": null, "upper_mark_eV": -1.6}, "Ni 3d": {"electrons_per_atom": 8.6, "centre_eV": -2.58, "lower_mark_eV": -4.5, "upper_mark_eV": -1.2}, "Se 4p": {"electrons_per_atom": 4.6, "centre_eV": -3.66, "lower_mark_eV": -6.0, "upper_mark_eV": -1.0}}, "states_at_the_fermi_level_per_eV_per_atom": 0.35, "mean_states_per_eV_per_atom_in_ranges_from_the_fermi_level": {"−1.5 to 0 eV": 0.61, "−0.3 to 0 eV": 0.35, "0 to 0.3 eV": 0.4, "0 to 1.5 eV": 0.54}, "shares_at_the_fermi_level_percent": {"Se 4p": 52, "Ni 3d": 42, "Al 3p": 1, "the rest": 5}, "states_at_the_fermi_level_per_eV_per_atom_of_its_element": {"Al 3p": 0.031, "Ni 3d": 0.41, "Se 4p": 0.32}}, "structure": {"cell": {"a": 10.172}, "sites": [["Al", "4a", 0, 0, 0], ["Ni", "4c", 0.25, 0.25, 0.25], ["Ni", "16e", 0.6227, 0.6227, 0.6227], ["Se", "16e", 0.3833, 0.3833, 0.3833], ["Se", "16e", 0.8644, 0.8644, 0.8644]], "relaxed_in": "r²SCAN", "starting_structure": "a guess, made by putting other elements into a known structure and scaling its cell"}, "ground_state": {"method": "r²SCAN", "program": "our DFT code", "energy_above_hull_meV_per_atom": 41, "magnetic_order": "ferrimagnetic"}, "notes_on_the_results": {"notes": ["Part of Al 3p lies far down, among the s bands, which pull its lower mark down to −14.0 eV, and can pull its centre too, which comes out at −6.96 eV, so neither is given as a value.", "Within 1.5 eV of the Fermi level the density of states, per eV and atom and averaged over about 0.1 eV, is highest (1.01) at −1.20 eV. Within 1.5 eV of the Fermi level it is lowest (0.33) at −0.15 eV."]}, "run_times": {"this_property": ["Our DFT code, r²SCAN single point with density of states (14 atoms, 6×6×6 k-mesh, 11×11×11 k-mesh for the density of states, spin-polarised): 48 s on 16 vCPUs (AMD EPYC)."]}}